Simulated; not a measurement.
{"property": "local vibrational modes of a defect", "host": "zinc-blende GaAs", "formula": "GaAs", "defect": "Si on a site of As paired with a vacancy of Ga", "symbol": "Si_As–v_Ga", "charge": "-2", "space_group_of_the_host": "F-43m", "series": ["Local modes of Si on a site of As paired with another defect, in zinc-blende GaAs", "Local modes of Si_As–v_Ga in zinc-blende GaAs, by charge", "Local modes of Si_As–v_Ga(-2) across hosts"], "method": "Every value is calculated by DFT, and not measured, in the plane-wave PAW program VASP 6.6.1, and is in the meta-GGA r²SCAN unless it's under another method's name. The cell has 64 sites, on the lattice of r²SCAN in our DFT code, with a shifted 2×2×2 k-mesh, a cutoff of 500 eV and the PAW files As_GW, Ga_d_GW and Si. Its charge has a uniform background, and its forces no correction for that. Each run began with a rough one in PBEsol, from neutral atoms, whose mismatch in charge can set off a BRMIX warning there. The form and spin that it starts from were the lowest at this charge in HSE06, in a search of many sites, shapes and spins in our DFT code, on an earlier build, in which this charge is stable for some Fermi levels. That leaves out states whose carrier spreads into the host's bands. Such a search misses a lower form in about 4% of cases. r²SCAN relaxed that start, and moved the light atom (Si#1) by ±0.02 Å along three axes. The other force constants began as the perfect supercell's in r²SCAN, with guessed springs for new bonds. Those that a local mode needs were then calculated, by further moves along it, until at least 95% of it lay along calculated moves. That analysis is by our own code. To compare methods, r²SCAN, the screened hybrid HSE06 and the GGAs PBEsol and RPBE were each set to relax the defect in a cell of 64 sites with one k-point, and to move it there along the highest of those modes, up to three (only the highest of a degenerate set), allowing for a small change in their shape. All keep that one lattice. Each method's own would change its values. There is no dispersion term, spin–orbit coupling, temperature or zero-point expansion of the lattice.", "lab_check": "For modes of heavier atoms, r²SCAN passed a check against 45 measured lines in semiconductors, with none in an oxide. It found no mode for one. Its harmonic values of the rest were 2.0% off on average and 9% at worst, and its changes between defects in one host were 8% off, with the right sign in 269 of the 270 that were over 3%. HSE06 was about 2% off, and PBEsol and RPBE 3 to 4% too low. Over both H and heavier atoms, 45 isotope shifts were 4.6% off. Most of the measured lines were read in abstracts, reviews and tables, and no mode in a gap of the host's bands was among them.", "known_error": "No larger cell was tried in this host. In silicon, a cell of this size with this k-mesh mostly gave wavenumbers up to 3% lower than one of 216 sites, and another structure for H beside Pt or Ag. Harder PAW files at 950 eV changed 115 defects' modes by 0.5% on average and 7% at most. Moving every atom changed three defects' by at most 0.2%. A mode near a band's edge can count as local in one cell and not in another, and one can be missed if it's weakly localised, above all in a gap, or if it lies mostly on a displaced neighbour. Under 1,000 cm⁻¹ HSE06's values, which come from its forces, are now and then rough. ", "definitions": "A local mode here lies outside the perfect crystal's phonon bands (over 1% above their top, or in a gap and 2.5% clear of them), and has at least 30% of its kinetic energy on the light atoms and their neighbours. The defect's other atoms may have modes of their own, which are given apart, and only where they were calculated and lie over 2% above the bands. The point group is that of the atoms within about 3 Å of the defect, to 0.05 Å. Modes that it makes degenerate are given as one, at their mean, since the cell's shape and its k-points can split them, and can lower the point group too. Wavenumbers are harmonic unless they're called anharmonic, and are for each element's commonest isotope. Whether a mode shows in infrared absorption or Raman scattering isn't calculated. A light atom's force constants and own wavenumbers are with every other atom held, along its three principal axes, and aren't lines of a spectrum. Its quartiles are those of the wavenumbers among which its kinetic energy along that axis is shared once all atoms move. Inside the host's bands these are rough, since they rest mostly on the perfect crystal's force constants, and are no sharp lines. A small v is a vacancy.", "notes": ["In r²SCAN an empty level lies only 0.18 eV above a filled one of the same spin, which can soften its modes too much."], "structure_in_r²SCAN": {"shape": "One Si lies on a 4-fold site of As, with 3 Ga at 2.40 Å. A 4-fold site of Ga is empty, 2.59 Å from the Si.", "point_group": "C3v", "atoms_Å": {"Si#1": "0.000 0.000 0.000", "Ga#2": "1.282 1.283 -1.566", "Ga#3": "1.283 -1.566 1.283", "Ga#4": "-1.566 1.283 1.283"}, "largest_force_left_eV/Å": 0.004}, "electrons_in_r²SCAN": {"net_spin_μB": 0, "least_gap_within_one_spin_at_the_k_point_eV": 0.18, "energies_of_other_net_spins_above_it_unrelaxed_with_64_sites_and_one_k_point_eV": {"2 μB": 0.47}}, "top_of_the_host's_phonon_bands_in_r²SCAN": "285 cm⁻¹, from the force constants of a perfect cell of 216 sites. Those lack the long-range field of the longest longitudinal optical waves, which may lie higher, or in a gap. Without that field a gap among the optical bands can also close, and a mode in it then isn't listed.", "local_modes": [{"r²SCAN_wavenumber_cm⁻¹": 376, "degeneracy": 2, "split_in_this_cell_into_cm⁻¹": [376, 376], "lies": "32% above the host's phonon bands", "shares_of_its_kinetic_energy": {"Si#1": 0.78, "Ga#2": 0.07, "Ga#3": 0.07, "Ga#4": 0.07}, "isotopes_in_r²SCAN": [{"change": "³⁰Si in place of ²⁸Si at Si#1", "wavenumber_cm⁻¹": 366, "shift_cm⁻¹": -9.8}], "by_method_with_64_sites_and_one_k_point_cm⁻¹": {"r²SCAN": 377, "HSE06": 378, "PBEsol": 354, "RPBE": 346}, "methods'_range_as_%_of_their_mean": 8.9}], "light_atoms_in_r²SCAN": [{"atom": "Si#1", "neighbours_Å": {"Ga#3": 2.397, "Ga#4": 2.397, "Ga#2": 2.397}, "principal_axes": [{"axis": "0.21 -0.79 0.58", "force_constant_eV/Å²": 11.7, "own_wavenumber_cm⁻¹": 337, "quartiles_cm⁻¹": [380, 380, 380]}, {"axis": "0.79 -0.21 -0.58", "force_constant_eV/Å²": 11.7, "own_wavenumber_cm⁻¹": 337, "quartiles_cm⁻¹": [380, 380, 380]}, {"axis": "0.58 0.58 0.58", "force_constant_eV/Å²": 2.29, "own_wavenumber_cm⁻¹": 149, "quartiles_cm⁻¹": [90, 120, 170]}]}], "bonds_by_method_with_64_sites_and_one_k_point_Å": {"mean from Si#1 to Ga#3, Ga#4 and Ga#2": {"r²SCAN": 2.397, "HSE06": 2.406, "PBEsol": 2.408, "RPBE": 2.425}}, "host_crystal": {"primitive_cell_Å": ["2.8340 -2.8341 0.0000", "-2.8340 0.0000 -2.8340", "2.8340 2.8341 0.0000"], "supercell_matrices": {"64 sites": [[2, 4, 2], [2, 0, 2], [2, 0, -2]]}}, "run_times": ["r²SCAN relaxation, force constants and local modes, in VASP, in the small cell, on a 2×2×2 k-mesh (63 atoms): 2,326 s on 32 vCPUs (Intel Xeon).", "r²SCAN relaxation and displacements, in VASP, in the small cell (63 atoms): 1,022 s on 16 vCPUs (Intel Xeon).", "HSE06 relaxation and displacements, in VASP, in the small cell (63 atoms): 1,065 s on 32 vCPUs (Intel Xeon).", "PBEsol relaxation and displacements, in VASP, in the small cell (63 atoms): 263 s on 16 vCPUs (AMD EPYC).", "RPBE relaxation and displacements, in VASP, in the small cell (63 atoms): 400 s on 16 vCPUs (AMD EPYC).", "r²SCAN single point at another spin, in VASP, in the small cell (63 atoms): 111 s on 32 vCPUs (Intel Xeon)."]}